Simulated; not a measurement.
{"solid": "WB4", "about": "A crystal that was tested as a rival to conductors in their atomic layer deposition. It may be unstable, or no solid at these temperatures. It was relaxed from a database's structure, with no shaking. No other forms were searched, so this needn't be the lowest or the usual one.", "method": "Plane-wave PAW DFT, with no Hubbard U or spin–orbit coupling. rev-vdW-DF2 made the structures, and the other functionals are single points on those. Each energy had a search for lower electronic states, and is extrapolated to no smearing. optB88-vdW is close kin to rev-vdW-DF2, so their agreement shows little, and RPBE has no dispersion, which leaves layered and molecular crystals strained or unbound. Every functional's thermal terms come from rev-vdW-DF2's harmonic phonons (by phonopy), at a fixed volume, with no electronic, magnetic or configurational entropy. Melting, sublimation and other changes of phase are ignored.", "lab_check": "This sort of solid hasn't been checked against measurements here.", "formation_in_eV_an_atom": {"from": "solid W and α-boron", "static_energy": {"rev-vdW-DF2": -0.239, "r²SCAN+rVV10": -0.247, "optB88-vdW": -0.213, "RPBE": -0.233}, "agreement_on_that": "The methods agree on the sign, and range over 0.03 eV an atom, or 15% of their mean.", "enthalpy_at_298_K": {"rev-vdW-DF2": -0.247, "r²SCAN+rVV10": -0.255, "optB88-vdW": -0.221, "RPBE": -0.241}, "free_energy_at_200_°C": {"rev-vdW-DF2": -0.245, "r²SCAN+rVV10": -0.253, "optB88-vdW": -0.219, "RPBE": -0.239}, "free_energy_at_300_°C": {"rev-vdW-DF2": -0.245, "r²SCAN+rVV10": -0.253, "optB88-vdW": -0.219, "RPBE": -0.239}, "free_energy_at_400_°C": {"rev-vdW-DF2": -0.245, "r²SCAN+rVV10": -0.253, "optB88-vdW": -0.219, "RPBE": -0.24}}, "in_rev-vdW-DF2": {"space_group": "P6_3/mmc (194)", "volume_in_Å³_an_atom": 8.28, "shortest_distances_in_Å": {"B–B": 1.724, "B–W": 2.242, "W–W": 2.951}, "structure": {"cell": {"a_Å": 2.951, "b_Å": 2.951, "c_Å": 10.987, "alpha": 90.0, "beta": 90.0, "gamma": 120.0}, "fractional_positions": "B 0.6667 0.3333 0.0459; B 0.3333 0.6667 0.1110; B 0.3333 0.6667 0.3890; B 0.6667 0.3333 0.4541; B 0.3333 0.6667 0.5459; B 0.6667 0.3333 0.6110; B 0.6667 0.3333 0.8890; B 0.3333 0.6667 0.9541; W 0.6667 0.3333 0.2500; W 0.3333 0.6667 0.7500"}, "phonons": {"atoms_in_the_supercell": 90, "highest_in_cm⁻¹_with_no_LO–TO_splitting": 937, "zero_point_energy_in_eV_an_atom": 0.101, "entropy_at_298_K_in_J/K_a_mole_of_formula_units": 53.1}}, "run_times": ["rev-vdW-DF2 relaxation of a crystal (10 atoms): 8 s on 16 vCPUs (AMD EPYC).", "rev-vdW-DF2 single point, with a search for lower electronic states (10 atoms): 11 s on 16 vCPUs (AMD EPYC).", "r²SCAN+rVV10 single point, with a search for lower electronic states (10 atoms): 18 s on 16 vCPUs (AMD EPYC).", "optB88-vdW single point, with a search for lower electronic states (10 atoms): 10 s on 16 vCPUs (AMD EPYC).", "RPBE single point, with a search for lower electronic states (10 atoms): 13 s on 16 vCPUs (AMD EPYC).", "rev-vdW-DF2 forces for phonopy's finite displacements, in the DFT code (90 atoms): 96 s on 16 vCPUs (AMD EPYC)."]}